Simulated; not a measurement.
{"material": "Pnnm RuSb₂(110) on P2₁/m ZrS₃(001)", "family": "junctions of semiconductors and insulators", "design": {"substrate": "ZrS3", "film": "RuSb2", "fit": 1}, "method": "One abrupt interface between two stoichiometric slabs in vacuum, at 0 K, with the film strained to the substrate. Indices are on the axes of each space group's standard setting. Each crystal was relaxed beforehand in r²SCAN+rVV10 in VASP. The learned potential PET-MAD ranked its faces and endings, and with D3 chose the arrangement, and but for magnetic metals and some other magnets set the film's thinning and inner displacements and each slab's far face, which DFT holds as they are. r²SCAN+rVV10 in our DFT code (PAW, 480 eV, dipole correction) relaxed up to 6 Å on each side of the interface, and the same atoms of each slab alone, for up to three pairs of endings. The values are those of the pair with the highest work of separation less the cost of its two cuts, which is the potential's less what the bare slabs gain in DFT. Band edges are those of the unstrained bulk crystals in HSE06, plus any spin–orbit shift from r²SCAN in VASP, lined up by the atoms' potentials in each slab's middle, and followed to the interface along any field there.", "check_against_measurements": {"summary": "The valence offsets were compared with published measurements on 103 pairs, whatever face was measured, and the conduction offsets on 40, many of them derived from measured gaps. They were 0.91 and 0.93 eV off (root mean square). Half of the valence offsets were within 0.38 eV, but 19 missed by over 1 eV, and the worst by 3.9 eV. Sorted afterwards, those with a face that is said to be made neutral by a partly filled plane, or with a warning of a field, did no better than predicting no change, and those with a gap of over 6 eV were about 1.2 eV off. The work and the dipole are unchecked. About a fifth of the library was added after this comparison: most of its magnets, ordered alloys and semimetals, every crystal of over 24 atoms, and those with Pr, Nd or a noble gas.", "properties": {"valence offset": {"bar": "missed, with a mean error in a change of 0.92 eV, against a bar of 0.35 and 1.76 for predicting no change", "least_change_taken_as_resolved": "0.95 eV"}, "conduction offset": {"bar": "missed, with a mean error in a change of 0.70 eV, against a bar of 0.35 and 1.42 for predicting no change", "least_change_taken_as_resolved": "0.95 eV"}}}, "warnings": ["Nothing tests how far the two crystals would react in time, or whether this interface could be grown. Other faces, endings or oxygen contents can give very different values."], "caution": "Some of these results are doubtful; see the notes after them.", "substrate": {"formula": "ZrS3", "space_group": "P2_1/m", "lattice_lengths_A": [5.143, 3.637, 9.022], "face": "(001)", "cells_in_the_ending": 1, "outer_planes_before_relaxing": "S₂, Zr at 1.6 Å, S at 2.5 Å", "on_the_relaxed_bare_face": "each element's outermost atom lies at a depth of 0.0 Å for S and 1.6 Å for Zr", "hse06_gap_eV": 1.97, "r2scan_rvv10_gap_without_spin_orbit_coupling_eV": 1.43, "spin_orbit_coupling_included": true, "bare_ionisation_energy_eV": 6.6, "bare_electron_affinity_eV": 4.64}, "film": {"formula": "RuSb2", "space_group": "Pnnm", "lattice_lengths_A": [5.96, 6.696, 3.201], "face": "(110)", "cells_in_the_ending": 1, "outer_planes_before_relaxing": "Sb, Sb at 1.3 Å, Ru₂ at 2.0 Å, Sb at 2.8 Å", "on_the_relaxed_bare_face": "each element's outermost atom lies at a depth of 0.0 Å for Sb and 1.6 Å for Ru", "note": "The lattice lengths are the unstrained crystal's, and the bare levels the strained film's.", "hse06_gap_eV": 0.52, "r2scan_rvv10_gap_without_spin_orbit_coupling_eV": 0.17, "spin_orbit_coupling_included": true, "bare_ionisation_energy_eV": 4.92, "bare_electron_affinity_eV": 4.4}, "fit": "2 cells of RuSb₂(110) on 3 of ZrS₃(001), with [001] along [1-10], in 56.1 Å² and 132 atoms; the film is strained by −0.6% and −1.6% in the plane and +0.5% along its normal", "values": {"valence_offset_eV": 1.14, "conduction_offset_eV": -0.31, "work_of_separation_J_per_m2": 0.32, "shortest_distance_across_A": 3.13, "interface_dipole_eV": -0.55, "alignment": "straddling (type I), with the lower conduction edge in RuSb₂ and the higher valence edge in RuSb₂"}, "standard_errors": {}, "definitions": {"valence_offset_eV": "The film's valence edge less the substrate's.", "conduction_offset_eV": "The film's conduction edge less the substrate's.", "work_of_separation_J_per_m2": "The energy to part the interface into two relaxed slabs, with the film still strained.", "shortest_distance_across_A": "The shortest distance between an atom of the substrate and one of the film.", "interface_dipole_eV": "How far joining raises the film's levels against the substrate's, from where a common vacuum level puts them."}, "search": ["the learned potential PET-MAD, with D3's dispersion, relaxed 32 placings, and has a work of separation of 0.39 J/m² for this one", "ZrS₃ ends, before relaxing and in one cell of its face, in S₂, Zr at 1.6 Å, S at 2.5 Å", "RuSb₂ ends, before relaxing and in one cell of its face, in Sb, Sb at 1.3 Å, Ru₂ at 2.0 Å, Sb at 2.8 Å"], "other_endings": [], "bonding": "shortest distance across 3.13 Å (Sb–S, the film's atom first); contacts within 1.17 times their covalent radii and 0.7 Å of both atoms' shortest: none", "structure": {"cell_A": [[3.637, 5.143, 0.0], [-7.273, 5.143, 0.0], [0.0, 0.0, 61.44]], "symbols": "S S Zr S S Zr S S S S Zr S S Zr S S S S Zr S S Zr S S S S Zr S S Zr S S S S Zr S S Zr S S S S Zr S S Zr S S S S Zr S S Zr S S S S Zr S S Zr S S S S Zr S S Zr S S Sb Sb Ru Ru Sb Sb Sb Sb Ru Ru Sb Sb Sb Sb Ru Ru Sb Sb Sb Sb Ru Ru Sb Sb Sb Sb Ru Ru Sb Sb Sb Sb Ru Ru Sb Sb Sb Sb Ru Ru Sb Sb Sb Sb Ru Ru Sb Sb Sb Sb Ru Ru Sb Sb Sb Sb Ru Ru Sb Sb", "substrate_atoms": 72, "positions_from_the_learned_potential_A": [[-6.36, 5.06, 6.79], [-2.73, 7.12, 6.8], [-0.91, 6.09, 8.37], [-4.55, 3.52, 9.28], [-2.73, 6.08, 10.23], [-2.73, 8.66, 11.14], [-0.91, 7.62, 12.7], [-4.55, 4.54, 12.72], [-2.73, 6.23, 15.74], [-2.73, 8.29, 15.76], [-0.91, 7.25, 17.32], [-4.55, 4.68, 18.22], [-2.73, 7.25, 19.19], [-6.36, 4.68, 20.09], [-4.55, 3.64, 21.65], [-0.91, 5.7, 21.67], [-2.73, 7.39, 24.69], [-2.73, 9.46, 24.71], [-4.55, 3.27, 26.27], [-0.88, 5.85, 27.19], [-2.72, 8.41, 28.14], [-2.71, 5.85, 29.0], [-4.51, 4.85, 30.61], [-0.96, 6.88, 30.7], [0.91, 5.06, 6.79], [0.9, 1.98, 6.8], [-4.55, 6.09, 8.37], [-4.55, 8.66, 9.28], [-6.37, 6.08, 10.23], [0.91, 3.52, 11.14], [-4.55, 7.62, 12.7], [2.73, 4.54, 12.72], [-6.36, 6.23, 15.74], [0.91, 3.15, 15.76], [-4.55, 7.25, 17.32], [2.73, 4.68, 18.22], [0.91, 2.11, 19.19], [0.91, 4.68, 20.09], [-4.55, 8.78, 21.65], [-4.55, 5.7, 21.67], [0.91, 2.25, 24.69], [0.91, 4.31, 24.71], [-4.55, 8.42, 26.27], [-4.54, 5.84, 27.17], [0.9, 3.28, 28.15], [-6.39, 5.84, 29.01], [2.74, 4.81, 30.65], [-4.57, 6.93, 30.47], [-2.73, 5.06, 6.79], [-2.73, 1.98, 6.8], [-0.91, 0.95, 8.37], [-0.91, 3.52, 9.28], [0.91, 6.08, 10.23], [-2.73, 3.52, 11.14], [-0.91, 2.47, 12.7], [-0.91, 4.54, 12.72], [0.91, 6.23, 15.74], [-2.73, 3.15, 15.76], [-0.91, 2.11, 17.32], [-0.91, 4.68, 18.22], [-2.73, 2.11, 19.19], [-2.73, 4.68, 20.09], [-0.91, 3.64, 21.65], [2.73, 5.7, 21.67], [-2.73, 2.25, 24.69], [-2.73, 4.31, 24.71], [-0.91, 3.27, 26.27], [-0.93, 0.7, 27.18], [-2.72, 3.27, 28.16], [0.93, 5.86, 29.07], [-0.89, 4.82, 30.66], [-0.9, 1.74, 30.64], [-2.29, 7.56, 54.65], [-0.98, 0.85, 53.7], [0.15, 5.84, 52.91], [-6.2, 4.54, 53.0], [-4.15, 3.09, 52.08], [-3.94, 8.73, 50.93], [1.01, 5.22, 50.53], [-4.24, 3.16, 49.26], [-3.11, 8.14, 48.46], [-2.2, 1.71, 48.46], [-0.17, 0.26, 47.66], [0.08, 5.9, 46.4], [-2.25, 7.51, 46.05], [-0.18, 0.29, 44.78], [0.95, 5.27, 43.99], [-5.42, 3.98, 43.99], [-3.38, 2.54, 43.19], [-3.14, 8.17, 41.93], [1.81, 4.64, 41.57], [-3.39, 2.56, 40.31], [-2.27, 7.54, 39.51], [-1.36, 1.11, 39.51], [-6.6, 4.81, 38.71], [0.86, 5.33, 37.46], [-1.45, 6.95, 37.05], [-6.72, 4.82, 35.89], [1.67, 4.74, 35.09], [-4.61, 3.42, 34.99], [-2.56, 1.98, 34.25], [-2.56, 7.78, 33.07], [-4.11, 4.99, 54.65], [0.84, 3.42, 53.7], [-1.67, 3.26, 52.91], [-4.38, 7.11, 53.0], [-2.34, 5.66, 52.08], [-5.76, 6.15, 50.93], [-0.81, 2.65, 50.53], [-2.42, 5.73, 49.26], [-4.93, 5.56, 48.46], [-0.39, 4.28, 48.46], [1.65, 2.84, 47.66], [-1.74, 3.32, 46.4], [-4.06, 4.94, 46.05], [1.64, 2.86, 44.78], [-0.87, 2.69, 43.99], [-3.6, 6.55, 43.99], [-1.57, 5.11, 43.19], [-4.95, 5.6, 41.93], [-0.0, 2.07, 41.57], [-1.58, 5.13, 40.31], [-4.09, 4.97, 39.51], [0.46, 3.68, 39.51], [-4.78, 7.38, 38.71], [-0.92, 2.73, 37.44], [-3.23, 4.37, 37.07], [-4.82, 7.49, 35.88], [-0.05, 2.11, 35.08], [-2.81, 5.99, 34.94], [-0.76, 4.51, 34.21], [-5.05, 5.6, 33.49]], "relaxed_positions_A": [[-6.36, 5.06, 6.79], [-2.73, 7.12, 6.8], [-0.91, 6.09, 8.37], [-4.55, 3.52, 9.28], [-2.73, 6.08, 10.23], [-2.73, 8.66, 11.14], [-0.91, 7.62, 12.7], [-4.55, 4.54, 12.72], [-2.73, 6.23, 15.74], [-2.73, 8.29, 15.76], [-0.91, 7.25, 17.32], [-4.55, 4.68, 18.22], [-2.73, 7.25, 19.19], [-6.36, 4.68, 20.09], [-4.55, 3.64, 21.65], [-0.91, 5.7, 21.67], [-2.73, 7.39, 24.69], [-2.73, 9.46, 24.71], [-4.55, 3.27, 26.27], [-0.9, 5.85, 27.17], [-2.73, 8.41, 28.14], [-2.72, 5.84, 29.0], [-4.54, 4.82, 30.58], [-0.95, 6.85, 30.7], [0.91, 5.06, 6.79], [0.9, 1.98, 6.8], [-4.55, 6.09, 8.37], [-4.55, 8.66, 9.28], [-6.37, 6.08, 10.23], [0.91, 3.52, 11.14], [-4.55, 7.62, 12.7], [2.73, 4.54, 12.72], [-6.36, 6.23, 15.74], [0.91, 3.15, 15.76], [-4.55, 7.25, 17.32], [2.73, 4.68, 18.22], [0.91, 2.11, 19.19], [0.91, 4.68, 20.09], [-4.55, 8.78, 21.65], [-4.55, 5.7, 21.67], [0.91, 2.25, 24.69], [0.91, 4.31, 24.71], [-4.55, 8.42, 26.27], [-4.55, 5.84, 27.15], [0.9, 3.27, 28.14], [-6.39, 5.83, 29.0], [2.73, 4.81, 30.63], [-4.57, 6.89, 30.51], [-2.73, 5.06, 6.79], [-2.73, 1.98, 6.8], [-0.91, 0.95, 8.37], [-0.91, 3.52, 9.28], [0.91, 6.08, 10.23], [-2.73, 3.52, 11.14], [-0.91, 2.47, 12.7], [-0.91, 4.54, 12.72], [0.91, 6.23, 15.74], [-2.73, 3.15, 15.76], [-0.91, 2.11, 17.32], [-0.91, 4.68, 18.22], [-2.73, 2.11, 19.19], [-2.73, 4.68, 20.09], [-0.91, 3.64, 21.65], [2.73, 5.7, 21.67], [-2.73, 2.25, 24.69], [-2.73, 4.31, 24.71], [-0.91, 3.27, 26.27], [-0.93, 0.7, 27.16], [-2.73, 3.27, 28.15], [0.93, 5.85, 29.05], [-0.91, 4.79, 30.6], [-0.91, 1.74, 30.63], [-2.27, 7.59, 54.73], [-0.97, 0.88, 53.79], [0.16, 5.86, 53.0], [-6.18, 4.57, 53.09], [-4.14, 3.12, 52.17], [-3.92, 8.75, 51.01], [1.03, 5.25, 50.62], [-4.22, 3.19, 49.35], [-3.1, 8.16, 48.55], [-2.19, 1.74, 48.55], [-0.15, 0.29, 47.75], [0.1, 5.93, 46.49], [-2.23, 7.54, 46.14], [-0.16, 0.32, 44.87], [0.96, 5.29, 44.07], [-5.4, 4.01, 44.08], [-3.37, 2.57, 43.28], [-3.12, 8.2, 42.01], [1.83, 4.67, 41.66], [-3.38, 2.59, 40.4], [-2.25, 7.57, 39.6], [-1.34, 1.14, 39.6], [-6.58, 4.84, 38.8], [0.87, 5.35, 37.55], [-1.44, 6.99, 37.14], [-6.7, 4.85, 35.98], [1.7, 4.77, 35.2], [-4.6, 3.43, 35.09], [-2.53, 2.0, 34.29], [-2.57, 7.83, 33.2], [-4.09, 5.02, 54.73], [0.85, 3.45, 53.79], [-1.66, 3.29, 53.0], [-4.36, 7.14, 53.09], [-2.32, 5.69, 52.17], [-5.74, 6.18, 51.01], [-0.79, 2.68, 50.62], [-2.4, 5.76, 49.35], [-4.91, 5.59, 48.55], [-0.37, 4.31, 48.55], [1.67, 2.86, 47.75], [-1.72, 3.35, 46.49], [-4.05, 4.97, 46.14], [1.65, 2.89, 44.87], [-0.86, 2.72, 44.07], [-3.58, 6.58, 44.08], [-1.55, 5.14, 43.28], [-4.94, 5.63, 42.01], [0.01, 2.1, 41.66], [-1.56, 5.16, 40.4], [-4.07, 5.0, 39.6], [0.47, 3.71, 39.6], [-4.76, 7.41, 38.8], [-0.9, 2.75, 37.53], [-3.22, 4.4, 37.16], [-4.81, 7.52, 35.97], [-0.01, 2.12, 35.16], [-2.78, 6.03, 35.05], [-0.74, 4.53, 34.31], [-5.05, 5.65, 33.61]], "largest_force_eV_per_A": 0.056}, "notes_on_the_results": {"warnings": ["Alone, the slab of RuSb₂ has states deep in its gap, as a face that isn't fully reconstructed does. Its bare levels, the dipole and the work may therefore be far from a real surface's, and so may the line-up where the crystals hardly bond.", "The joined cell has next to no gap in r²SCAN, so the offsets depend on how the states there are filled.", "The joined cell has rearranged, moving an atom of Sb in RuSb₂ by 1.3 Å, and another search could end elsewhere."]}, "run_times": ["structure search with the learned potential PET-MAD and D3 (132 atoms): 172 s on 16 vCPUs (AMD EPYC).", "r²SCAN+rVV10 potentials and edges of a bulk crystal in our DFT code, 2 runs (6 to 8 atoms): 5 to 8 s each on 16 vCPUs (AMD EPYC).", "HSE06 band edges of a bulk crystal in our DFT code, 2 runs (6 to 8 atoms): 9 to 38 s each on 16 vCPUs (AMD EPYC, Intel Xeon).", "r²SCAN+rVV10 relaxation of a slab in our DFT code, 3 runs (60 to 132 atoms): 37 to 865 s each on 16 vCPUs (AMD EPYC, Intel Xeon).", "r²SCAN+rVV10 single point of a slab in our DFT code, 3 runs (60 to 132 atoms): 67 to 353 s each on 16 vCPUs (Intel Xeon)."]}